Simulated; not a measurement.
{"property": "how strain changes a point defect's energies", "host": "wurtzite GaN", "formula": "GaN", "defect": "Pb on a site of Ga", "symbol": "Pb_Ga", "method": "Plane-wave PAW DFT, in a supercell of 300 sites with one k-point at Γ, Gaussian smearing of 0.01 eV and no symmetry, at 0 K and without vibrations, dispersion or spin–orbit coupling. Each charge starts from its own lowest site, structure and spin, which a search of many sites, rebonded shapes and random moves had found in r²SCAN and HSE06, without strain. HSE06 relaxed the atoms to 0.005 eV/Å without strain, and to 0.01 at each strain of the series. DD-r²SCAN and r²SCAN each moved the atoms again, without strain. Each method has its own lattice and elastic constants, and its cutoff's middle is 510 eV in HSE06, 570 eV in DD-r²SCAN and 570 eV in r²SCAN. DD-r²SCAN is a dielectric-dependent global hybrid on r²SCAN, whose 18.4% of exact exchange is the inverse of r²SCAN's optical permittivity. G₀W₀ gives only the slope of the host's gap, on r²SCAN's orbitals and lattice and among 6×6×2 k-points, and warned that its gap or screening isn't converged. Each relaxed cell was searched for lower electronic states, with an open shell's net spin held. A strained one starts from the unstrained structure and magnetic order, so another form may come lower under strain. Dipoles come from the stress less the perfect supercell's, averaged over the defect's own symmetry. Charged formation energies have Kumagai and Oba's correction, with r²SCAN's static permittivity and its slope in the strain. Their dipoles take the band edge's own slope, in place of the program's estimated offset.", "known_error": "Against measurements, and as a share of their mean size, HSE06 missed the volumes of 12 dopants in Si, Ge, GaAs and diamond by 20% on average, the pressure shifts of 16 levels in Si, Ge, GaAs and InP by 19%, and the traceless dipoles of 6 defects in Si and diamond by 26%, with every clear sign right. Most of those levels' shifts are largely the band's own. No other host was checked, and so no oxide or nitride.", "definitions": "Strain and stress are positive in tension. The conventional cell's a lies along x and its b in the plane of x and y, and tensors are listed as xx, yy, zz, yz, xz and xy. The elastic dipole is minus the formation energy's slope in the strain, with the atoms' chemical potentials fixed. The relaxation volume is that energy's slope in the pressure, where 1 Å³ is 6.24 meV/GPa. It's the crystal's change of volume at a fixed number of sites. An atom's listed neighbours are only its nearest, and may leave out bonds that are over about a tenth longer. A charged defect's values depend on where its electrons go, and have the Fermi level tied to the valence band's top unless they name the conduction band. Where a strain splits either edge, dipoles and slopes take its mean, while the series takes the highest valence state and the lowest conduction one. Under biaxial strain the crystal is a film on the named plane with a free face, and under uniaxial stress a bar along the named direction with free sides, both by linear elasticity. The values hold only for the printed form and its copies under the host's symmetry. Any form on an unlike site or along an unlike bond (basal instead of along c, or the reverse) wasn't strained, though it can lie close in energy and have slopes of the other sign.", "notes": [], "host_crystal": {"space_group": "P6_3mc", "a_b_c_Å": {"HSE06": [3.185, 3.185, 5.178], "DD-r²SCAN": [3.171, 3.171, 5.157], "r²SCAN": [3.184, 3.184, 5.184]}, "volume_per_atom_Å3": {"HSE06": 11.37, "DD-r²SCAN": 11.23, "r²SCAN": 11.38}, "bulk_modulus_GPa": {"HSE06": 199, "DD-r²SCAN": 209, "r²SCAN": 196}, "elastic_constants_in_HSE06_GPa": {"C11": 368, "C12": 134, "C13": 96, "C33": 402, "C44": 101, "C66": 117}, "band_gap_eV": {"HSE06": 3.22, "DD-r²SCAN": 3.81, "r²SCAN": 2.37}, "gap_under_pressure_meV_per_GPa": {"HSE06": 38.6, "DD-r²SCAN": 37.6, "r²SCAN": 35.7, "G₀W₀": 46.2}, "dipole_to_add_per_unit_charge_for_the_conduction_band_in_HSE06_eV": [5.9, 5.9, 11.2, 0.0, 0.0, 0.0]}, "states": [{"charge": 1, "net_spin_μB": 0, "structure_in_HSE06": {"point_group_within_0.1_Å": "3m", "in_words": "One Pb has 4 N at 2.12 to 2.13 Å, and lies on a site of Ga, which in the perfect crystal has 4 neighbours at a mean 1.95 Å.", "nearest_atoms_Å": ["Pb 0.00 0.00 0.00", "N 1.73 -1.00 -0.69", "N 0.00 2.00 -0.69", "N -1.73 -1.00 -0.69", "N 0.00 0.00 2.13"]}, "Bader_charges_and_volumes_in_HSE06": "Pb +1.66 e and 16.2 Å³; the perfect host's Ga +1.69 e and 9.1 Å³; the perfect host's N -1.69 e and 13.7 Å³", "elastic_dipole_eV": {"HSE06": [13.3, 13.3, 10.4, 0.0, 0.0, 0.0], "DD-r²SCAN": [14.0, 14.0, 11.0, 0.0, 0.0, 0.0], "r²SCAN": [14.2, 14.2, 11.1, 0.0, 0.0, 0.0]}, "relaxation_volume_Å3": {"HSE06": 9.9, "DD-r²SCAN": 10.0, "r²SCAN": 10.7}, "relaxation_volume_with_the_Fermi_level_at_the_conduction_band_Å3": {"HSE06": 16.1, "DD-r²SCAN": 16.0, "r²SCAN": 16.4}, "slopes_of_the_formation_energy": {"meV_per_%_of_biaxial_strain": {"(0 0 1)": {"HSE06": -217, "DD-r²SCAN": -227, "r²SCAN": -232}}, "meV_per_%_of_strain_under_uniaxial_stress": {"[1 0 0]": {"HSE06": -74, "DD-r²SCAN": -76, "r²SCAN": -78}}}}, {"charge": 0, "net_spin_μB": 1, "structure_in_HSE06": {"point_group_within_0.04_Å": "3m", "in_words": "One Pb has 4 N at 2.21 to 2.23 Å, and lies on a site of Ga, which in the perfect crystal has 4 neighbours at a mean 1.95 Å. The largest moments, in μB, are 0.18 on Pb, 0.16 on N, 0.14 on N and 0.14 on N.", "nearest_atoms_Å": ["Pb 0.00 0.00 0.00", "N 1.81 -1.04 -0.74", "N -1.81 -1.04 -0.74", "N 0.00 2.09 -0.74", "N 0.00 0.00 2.23"]}, "Bader_charges_and_volumes_in_HSE06": "Pb +1.35 e and 18.0 Å³", "elastic_dipole_eV": {"HSE06": [16.0, 16.0, 17.1, 0.0, 0.0, 0.0], "DD-r²SCAN": [16.6, 16.6, 17.8, 0.0, 0.0, 0.0], "r²SCAN": [16.7, 16.7, 18.2, 0.0, 0.0, 0.0]}, "relaxation_volume_Å3": {"HSE06": 13.2, "DD-r²SCAN": 13.0, "r²SCAN": 14.0}, "slopes_of_the_formation_energy": {"meV_per_%_of_biaxial_strain": {"(0 0 1)": {"HSE06": -238, "DD-r²SCAN": -245, "r²SCAN": -249}}, "meV_per_%_of_strain_under_uniaxial_stress": {"[1 0 0]": {"HSE06": -81, "DD-r²SCAN": -82, "r²SCAN": -84}}}}, {"charge": -1, "net_spin_μB": 0, "structure_in_HSE06": {"point_group_within_0.1_Å": "3m", "in_words": "One Pb has 4 N at 2.31 to 2.38 Å, and lies on a site of Ga, which in the perfect crystal has 4 neighbours at a mean 1.95 Å. The host's other largest moves are N by 0.48 Å, N by 0.35 Å, N by 0.35 Å and N by 0.34 Å.", "nearest_atoms_Å": ["Pb 0.00 0.00 0.00", "N 0.00 -2.16 -0.82", "N 1.87 1.08 -0.82", "N -1.87 1.08 -0.82", "N 0.00 0.00 2.38"]}, "Bader_charges_and_volumes_in_HSE06": "Pb +1.12 e and 19.6 Å³", "elastic_dipole_eV": {"HSE06": [19.1, 19.1, 23.8, 0.0, 0.0, 0.0], "DD-r²SCAN": [19.0, 19.0, 24.3, 0.0, 0.0, 0.0], "r²SCAN": [21.0, 21.0, 27.4, 0.0, 0.0, 0.0]}, "relaxation_volume_Å3": {"HSE06": 16.6, "DD-r²SCAN": 15.9, "r²SCAN": 18.9}, "relaxation_volume_with_the_Fermi_level_at_the_conduction_band_Å3": {"HSE06": 10.4, "DD-r²SCAN": 9.9, "r²SCAN": 13.2}, "slopes_of_the_formation_energy": {"meV_per_%_of_biaxial_strain": {"(0 0 1)": {"HSE06": -267, "DD-r²SCAN": -262, "r²SCAN": -292}}, "meV_per_%_of_strain_under_uniaxial_stress": {"[1 0 0]": {"HSE06": -91, "DD-r²SCAN": -88, "r²SCAN": -98}}}}], "levels": [{"transition": "(+1/0)", "above_the_valence_band_eV": {"HSE06": 2.67, "DD-r²SCAN": 2.9, "r²SCAN": 1.93}, "growth_of_its_distance_from_the_valence_band_meV_per_GPa": {"HSE06": 20, "DD-r²SCAN": 19, "r²SCAN": 21}, "growth_of_its_distance_from_the_conduction_band_meV_per_GPa": {"HSE06": 18, "DD-r²SCAN": 19, "r²SCAN": 15}}, {"transition": "(0/-1)", "above_the_valence_band_eV": {"HSE06": 3.06, "DD-r²SCAN": 3.35, "r²SCAN": 2.29}, "growth_of_its_distance_from_the_valence_band_meV_per_GPa": {"HSE06": 21, "DD-r²SCAN": 18, "r²SCAN": 31}, "growth_of_its_distance_from_the_conduction_band_meV_per_GPa": {"HSE06": 17, "DD-r²SCAN": 20, "r²SCAN": 5}}], "agreement_of_the_methods": "Each of the defect's volumes and slopes has 3 methods. Of the 15 that aren't close to zero, they agree on every sign, and their range is a median 7% of the largest size. They agree on the order of the charges' volumes.", "series_in_HSE06": {"hydrostatic_pressure": {"volume_change_%": [-1.5, 0.0, 1.5], "pressure_GPa": [3.09, 0.0, -2.88], "band_gap_eV": [3.341, 3.225, 3.11], "charge_+1": {"change_in_formation_energy_meV": [188, 0, -182], "the_same_at_the_conduction_band_meV": [304, 0, -296], "mean_distance_from_Pb_to_its_4_nearest_N_Å": [2.109, 2.118, 2.127]}, "charge_0": {"change_in_formation_energy_meV": [249, 0, -243], "mean_distance_from_Pb_to_its_4_nearest_N_Å": [2.21, 2.219, 2.227]}, "charge_-1": {"change_in_formation_energy_meV": [311, 0, -310], "mean_distance_from_Pb_to_its_4_nearest_N_Å": [2.325, 2.327, 2.329]}, "(+1/0)_above_the_valence_band_eV": [2.734, 2.673, 2.612], "(0/-1)_above_the_valence_band_eV": [3.126, 3.064, 2.996]}, "biaxial_strain_on_(0 0 1)": {"strain_%": [-2.0, -1.0, 0.0, 1.0, 2.0], "stress_GPa": [-9.77, -4.71, 0.0, 4.37, 8.4], "volume_change_per_unit_strain": 1.52, "band_gap_eV": [3.321, 3.282, 3.225, 3.094, 2.944], "rise_of_the_valence_top_beyond_its_mean_slope_meV": [15, 4, 0, 62, 137], "charge_+1": {"change_in_formation_energy_meV": [454, 222, 0, -153, -288], "the_same_at_the_conduction_band_meV": [550, 279, 0, -284, -569], "mean_distance_from_Pb_to_its_4_nearest_N_Å": [2.1, 2.109, 2.118, 2.127, 2.137]}, "charge_0": {"change_in_formation_energy_meV": [463, 235, 0, -240, -483], "mean_distance_from_Pb_to_its_4_nearest_N_Å": [2.199, 2.209, 2.219, 2.229, 2.24]}, "charge_-1": {"change_in_formation_energy_meV": [462, 250, 0, -340, -706], "mean_distance_from_Pb_to_its_4_nearest_N_Å": [2.331, 2.337, 2.327, 2.334, 2.343]}, "(+1/0)_above_the_valence_band_eV": [2.682, 2.686, 2.673, 2.586, 2.478], "(0/-1)_above_the_valence_band_eV": [3.063, 3.079, 3.064, 2.964, 2.841]}, "uniaxial_stress_along_[1 0 0]": {"strain_%": [-1.0, 0.0, 1.0], "stress_GPa": [-3.15, 0.0, 3.02], "volume_change_per_unit_strain": 0.52, "band_gap_eV": [3.206, 3.225, 3.166], "rise_of_the_valence_top_beyond_its_mean_slope_meV": [39, 0, 36], "charge_+1": {"change_in_formation_energy_meV": [112, 0, -39], "the_same_at_the_conduction_band_meV": [93, 0, -98], "mean_distance_from_Pb_to_its_4_nearest_N_Å": [2.115, 2.118, 2.121]}, "charge_0": {"change_in_formation_energy_meV": [78, 0, -83], "mean_distance_from_Pb_to_its_4_nearest_N_Å": [2.216, 2.219, 2.223]}, "charge_-1": {"change_in_formation_energy_meV": [47, 0, -132], "mean_distance_from_Pb_to_its_4_nearest_N_Å": [2.325, 2.327, 2.329]}, "(+1/0)_above_the_valence_band_eV": [2.64, 2.673, 2.629], "(0/-1)_above_the_valence_band_eV": [3.033, 3.064, 3.015]}}, "run_times": ["HSE06 relaxation and search for lower states of the perfect supercell, in the DFT code (300 atoms): 44 s on one H100.", "HSE06 relaxation and search for lower states, in the DFT code, 3 runs (300 atoms): 2,119 to 2,182 s each on 32 vCPUs (AMD EPYC 9755).", "HSE06 relaxations and searches for lower states under strain of the perfect supercell, in the DFT code, 3 runs (300 atoms): 83 to 145 s each on one H200.", "HSE06 relaxations and searches for lower states under strain, in the DFT code (300 atoms): 7,539 s on 32 vCPUs (AMD EPYC).", "HSE06 relaxations and searches for lower states under strain, in the DFT code, 2 runs (300 atoms): 292 to 365 s each on one H100.", "DD-r²SCAN relaxation and search for lower states of the perfect supercell, in the DFT code (300 atoms): 58 s on one H200.", "DD-r²SCAN relaxation and search for lower states, in the DFT code, 3 runs (300 atoms): 74 to 90 s each on one H100.", "r²SCAN relaxation and search for lower states of the perfect supercell, in the DFT code (300 atoms): 103 s on 32 vCPUs (AMD EPYC).", "r²SCAN relaxation and search for lower states, in the DFT code, 3 runs (300 atoms): 108 to 395 s each on 32 vCPUs (AMD EPYC, Intel Xeon)."]}